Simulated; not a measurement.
{"subject": "Diffusion of S along the Σ11 (113)[1-10] symmetric tilt boundary of Au (fcc)", "series": ["Solutes and the host's own atoms diffusing along the Σ11 (113)[1-10] symmetric tilt boundary of Au (fcc), in which the moving element changes", "Diffusion of S along grain boundaries of Au (fcc), in which the boundary changes", "Diffusion of S along the Σ11 (113)[1-10] symmetric tilt boundary of metals, in which the host changes"], "method": "Plane-wave PAW r²SCAN, at a cutoff of 420 eV, with no spin–orbit coupling, zero-point energy, tunnelling or entropy. The periodic cell has 110 sites and one defect, 8.7 Å from its images. Its size is fixed, as are the atoms at its second boundary, 13.8 Å away. The perfect crystal's cell has 108 sites, and meshes that are about as dense. A learned potential proposed the defect's forms and the hops between them, some of several atoms at once, within about 4.5 Å of the boundary. An optimiser of ours then relaxed on r²SCAN's forces the forms that might be lowest, and the forms and saddles of the lowest routes, aiming at 0.03 eV/Å, on 6 k-points and with a Gaussian smearing of 0.25 eV. Those runs had no spin. Hops in which atoms pass from site to site in a ring round the cell were left out. Each relaxed hop was traced from end to end, in steps that move no atom by more than about 1 Å, so a short one may have no points but its ends and its top. No frequencies were calculated. Each energy is a single point on 29 k-points, with a search for lower electronic states, extrapolated from a smearing of 0.15 eV. There the program solves a few k-points and interpolates to the rest, and the search's trials take a coarser mesh. The other methods are such single points on r²SCAN's deciding structures, on 29 k-points, scaled to their own volume of Au: PBEsol (330 eV, lengths × 0.9893) and RPBE (330 eV, lengths × 1.0183). Lengths, charges and moments are r²SCAN's. A route is a chain of hops that carries S on without end, at least partly along the named direction, and its migration barrier is its highest point over that defect's lowest form. A guest and its vacancy or extra atom travel together, within about half the cell's width, so routes on which they part are left out. Each activation energy counts from the lowest state in its own cell, so where the boundary binds the mover it can have a higher one than the crystal and still carry more. An activation energy adds the cost of forming that defect from the lowest state of S in the same cell, with the host's atoms taken from or given to the perfect crystal.", "known_errors": "In random cases without a gap, a second search, twice as hard and on another potential, changed the easiest direction's value by 0.03 eV on average (2% of the mean value), and by over 0.1 eV in 4 of 32, and the other direction's by 0.02 eV on average (1% of the mean value), and by over 0.1 eV in 3 of 32. In tests, mostly of metals' grain boundaries, a new search in a cell of about twice the area changed the easiest direction's value by 0.15 eV on average (8% of the mean value), and by over 0.1 eV in 7 of 12, and the other direction's by 0.13 eV on average (6% of the mean value), and by over 0.1 eV in 3 of 11. One ordered boundary or interface at 0 K isn't a real one, which is more disordered and has many routes.", "lab_check": "This sort missed its lab check, of activation energies in metals. Differences between guests in one metal were off by 0.41 eV, or 148% of their measured size. Differences between metals' self-diffusion were off by 0.50 eV, or 54% of their measured size. Most guests' measurements are of the triple product, which includes segregation, and were compared with the route's top over the guest in the perfect crystal. The median of three of our higher-energy boundaries stood for a polycrystal. Each was taken in its easiest direction, though a real polycrystal needs the harder ones too.", "clean_boundary": {"method": "r²SCAN", "crystal": "fcc", "sigma": 11, "disorientation_deg": 50.48, "energy_J_m2": 0.129, "excess_volume_A": 0.14, "work_of_separation_J_m2": 2.0, "roomiest_hole_radius_A": 2.22, "roomiest_hole_radius_in_the_bulk_A": 2.06, "repeat_in_coincidence_cells": 1, "found_by": "A search of 3,383 trials on interatomic potentials, ranked by the learned PET-MAD, varied the grains' slide, the boundary's number of atoms and its repeat, at the crystal's composition. r²SCAN relaxed the lowest candidates, and this is the lowest of those that ended soundly, or the simplest that ties with it."}, "in_the_perfect_crystal": [{"defect": "S on a site", "searched": {"PET-MAD": {"starts": 5, "forms": 1}, "r²SCAN": {"forms": 1}}, "forms": [{"form": "A", "S": {"neighbours_A": {"Au": [2.5, 2.51, 2.51]}, "next_atom_beyond_those_A": 3.02, "Voronoi_volume_A3": 17.9, "from_the_nearest_Au_site_A": 0.7, "Bader_charge_e": -0.34}, "over_the_lowest_form_eV": {"r²SCAN": 0.0}}], "lowest_form_over_the_lowest_state_of_S_here_eV": {"r²SCAN": 0.0, "PBEsol": 0.0, "RPBE": 0.0}}, {"defect": "S in place of Au, with one Au vacancy", "searched": {"PET-MAD": {"starts": 22, "forms": 6, "paths": 87}, "r²SCAN": {"forms": 1, "paths": 2, "further_tops_looked_at": 2}}, "forms": [{"form": "A", "S": {"neighbours_A": {"Au": [2.56, 2.56, 2.56, 2.56]}, "next_atom_beyond_those_A": 3.08, "Voronoi_volume_A3": 20.5, "from_the_nearest_Au_site_A": 0.91, "Bader_charge_e": -0.37}, "emptiest_Au_site_before_it_was_emptied": {"neighbours_A": {"Au": [2.92, 2.92, 2.92, 2.92, 2.92, 2.92, 2.92, 2.92, 2.92, 2.92, 2.92, 2.92]}, "next_atom_beyond_those_A": 4.12, "Voronoi_volume_A3": 17.5}, "nearest_atom_to_that_site_now_A": 2.0, "S_to_that_A": 2.0, "over_the_lowest_form_eV": {"r²SCAN": 0.0}}], "lowest_form_over_the_lowest_state_of_S_here_eV": {"r²SCAN": 0.08, "PBEsol": 0.22, "RPBE": 0.04}, "main_hops": [{"hop": 1, "between_forms": ["A", "A"], "atoms_that_move_A": [["S", 1.09]], "S_at_the_top": {"neighbours_A": {"Au": [2.54, 2.54, 2.54, 2.54]}, "next_atom_beyond_those_A": 3.28, "Voronoi_volume_A3": 21.2, "Bader_charge_e": -0.39}, "top_over_its_two_ends_eV": {"r²SCAN": [0.03, 0.03]}, "top_over_the_lowest_form_eV": {"r²SCAN": 0.03}}, {"hop": 2, "between_forms": ["A", "A"], "atoms_that_move_A": [["Au", 2.84], ["S", 0.92]], "S_at_the_top": {"neighbours_A": {"Au": [2.34, 2.48, 2.59, 2.75, 2.99]}, "next_atom_beyond_those_A": 3.17, "Voronoi_volume_A3": 18.1, "Bader_charge_e": -0.33}, "top_over_its_two_ends_eV": {"r²SCAN": [0.5, 0.5]}, "top_over_the_lowest_form_eV": {"r²SCAN": 0.5}}], "lowest_route_in_any_direction": {"hops_in_a_repeat": 4, "repeat_A": 2.91, "highest_hop": 2, "migration_barrier_eV": {"r²SCAN": 0.5, "PBEsol": 0.69, "RPBE": 0.4}}}, {"defect": "S as an interstitial, or on a site beside an interstitial Au atom", "searched": {"PET-MAD": {"starts": 49, "forms": 5, "paths": 117}, "r²SCAN": {"forms": 3, "paths": 3, "further_tops_looked_at": 3}}, "forms": [{"form": "A", "S": {"neighbours_A": {"Au": [2.3, 2.3, 2.3, 2.3]}, "next_atom_beyond_those_A": 3.44, "Voronoi_volume_A3": 16.0, "from_the_nearest_Au_site_A": 1.78, "Bader_charge_e": -0.25}, "over_the_lowest_form_eV": {"r²SCAN": 0.0}}, {"form": "B", "S": {"neighbours_A": {"Au": [2.43, 2.44, 2.44, 2.44, 2.44, 2.45]}, "next_atom_beyond_those_A": 3.54, "Voronoi_volume_A3": 14.3, "from_the_nearest_Au_site_A": 2.04, "Bader_charge_e": -0.34}, "over_the_lowest_form_eV": {"r²SCAN": 0.21}}], "lowest_form_over_the_lowest_state_of_S_here_eV": {"r²SCAN": 1.16, "PBEsol": 1.47, "RPBE": 0.95}, "main_hops": [{"hop": 1, "between_forms": ["B", "A"], "atoms_that_move_A": [["S", 1.79]], "S_at_the_top": {"neighbours_A": {"Au": [2.32, 2.32, 2.32, 2.77, 2.78, 2.79, 2.8]}, "next_atom_beyond_those_A": 3.4, "Voronoi_volume_A3": 15.1, "Bader_charge_e": -0.33}, "top_over_its_two_ends_eV": {"r²SCAN": [0.13, 0.35]}, "top_over_the_lowest_form_eV": {"r²SCAN": 0.35}}], "lowest_route_in_any_direction": {"hops_in_a_repeat": 2, "repeat_A": 2.91, "highest_hop": 1, "migration_barrier_eV": {"r²SCAN": 0.35, "PBEsol": 0.35, "RPBE": 0.32}}}], "at_the_boundary": [{"defect": "S on a site", "searched": {"PET-MAD": {"starts": 20, "forms": 5}, "r²SCAN": {"forms": 3}}, "forms": [{"form": "A", "S": {"height_A": 1.15, "neighbours_A": {"Au": [2.46, 2.55, 2.55, 2.57]}, "next_atom_beyond_those_A": 3.06, "Voronoi_volume_A3": 18.7, "from_the_nearest_Au_site_A": 0.82, "Bader_charge_e": -0.35}, "over_the_lowest_form_eV": {"r²SCAN": 0.0}}], "lowest_form_over_the_lowest_state_of_S_here_eV": {"r²SCAN": 0.0, "PBEsol": 0.0, "RPBE": 0.05}}, {"defect": "S in place of Au, with one Au vacancy", "searched": {"PET-MAD": {"starts": 89, "forms": 66, "paths": 435}, "r²SCAN": {"forms": 9, "paths": 9, "further_tops_looked_at": 19}}, "forms": [{"form": "A", "S": {"height_A": 0.56, "neighbours_A": {"Au": [2.41, 2.41, 2.45]}, "next_atom_beyond_those_A": 2.84, "Voronoi_volume_A3": 20.6, "from_the_nearest_Au_site_A": 1.67, "Bader_charge_e": -0.32}, "emptiest_Au_site_before_it_was_emptied": {"height_A": 1.37, "neighbours_A": {"Au": [2.74, 2.87, 2.88, 2.88, 2.9, 2.9, 2.92, 2.92, 2.96, 2.98, 2.98]}, "next_atom_beyond_those_A": 4.0, "Voronoi_volume_A3": 18.0}, "nearest_atom_to_that_site_now_A": 1.67, "S_to_that_A": 1.67, "over_the_lowest_form_eV": {"r²SCAN": 0.0}}, {"form": "B", "S": {"height_A": 1.15, "neighbours_A": {"Au": [2.43, 2.5, 2.51, 2.68]}, "next_atom_beyond_those_A": 3.11, "Voronoi_volume_A3": 20.7, "from_the_nearest_Au_site_A": 0.88, "Bader_charge_e": -0.34}, "emptiest_Au_site_before_it_was_emptied": {"height_A": 2.51, "neighbours_A": {"Au": [2.87, 2.88, 2.88, 2.92, 2.92, 2.93, 2.93, 2.94, 2.94, 2.95, 2.95, 2.95]}, "next_atom_beyond_those_A": 4.09, "Voronoi_volume_A3": 17.6}, "nearest_atom_to_that_site_now_A": 2.26, "S_to_that_A": 2.26, "over_the_lowest_form_eV": {"r²SCAN": 0.11}}, {"form": "C", "S": {"height_A": 1.53, "neighbours_A": {"Au": [2.45, 2.61, 2.69, 2.7, 2.85, 3.0]}, "next_atom_beyond_those_A": 3.27, "Voronoi_volume_A3": 19.8, "from_the_nearest_Au_site_A": 0.61, "Bader_charge_e": -0.34}, "emptiest_Au_site_before_it_was_emptied": {"height_A": 3.84, "neighbours_A": {"Au": [2.88, 2.9, 2.9, 2.9, 2.9, 2.91, 2.91, 2.92, 2.92, 2.95, 2.95, 2.95]}, "next_atom_beyond_those_A": 4.08, "Voronoi_volume_A3": 17.5}, "nearest_atom_to_that_site_now_A": 2.48, "S_to_that_A": 2.48, "over_the_lowest_form_eV": {"r²SCAN": 0.24}}, {"form": "D", "S": {"height_A": 1.23, "neighbours_A": {"Au": [2.44, 2.48, 2.58, 2.58]}, "next_atom_beyond_those_A": 3.09, "Voronoi_volume_A3": 19.8, "from_the_nearest_Au_site_A": 0.79, "Bader_charge_e": -0.35}, "emptiest_Au_site_before_it_was_emptied": {"height_A": 1.37, "neighbours_A": {"Au": [2.74, 2.87, 2.88, 2.88, 2.9, 2.9, 2.92, 2.92, 2.96, 2.98, 2.98]}, "next_atom_beyond_those_A": 4.0, "Voronoi_volume_A3": 18.0}, "nearest_atom_to_that_site_now_A": 2.55, "S_to_that_A": 2.9, "over_the_lowest_form_eV": {"r²SCAN": 0.29}}, {"form": "E", "S": {"height_A": 1.24, "neighbours_A": {"Au": [2.49, 2.5, 2.57, 2.9, 2.91, 3.1, 3.12]}, "next_atom_beyond_those_A": 3.52, "Voronoi_volume_A3": 20.5, "from_the_nearest_Au_site_A": 0.82, "Bader_charge_e": -0.36}, "emptiest_Au_site_before_it_was_emptied": {"height_A": 2.51, "neighbours_A": {"Au": [2.87, 2.88, 2.88, 2.92, 2.92, 2.93, 2.93, 2.94, 2.94, 2.95, 2.95, 2.95]}, "next_atom_beyond_those_A": 4.09, "Voronoi_volume_A3": 17.6}, "nearest_atom_to_that_site_now_A": 2.22, "S_to_that_A": 2.22, "over_the_lowest_form_eV": {"r²SCAN": 0.36}}, {"form": "F", "S": {"height_A": 0.95, "neighbours_A": {"Au": [2.43, 2.47, 2.52]}, "next_atom_beyond_those_A": 2.87, "Voronoi_volume_A3": 21.3, "from_the_nearest_Au_site_A": 0.99, "Bader_charge_e": -0.35}, "emptiest_Au_site_before_it_was_emptied": {"height_A": 0.0, "neighbours_A": {"Au": [2.92, 2.92, 2.94, 2.94, 2.94, 2.94, 2.96, 2.96, 2.98, 2.98, 2.98, 2.98]}, "next_atom_beyond_those_A": 4.16, "Voronoi_volume_A3": 18.5}, "nearest_atom_to_that_site_now_A": 2.0, "S_to_that_A": 2.0, "over_the_lowest_form_eV": {"r²SCAN": 0.37}}], "lowest_form_over_the_lowest_state_of_S_here_eV": {"r²SCAN": 0.04, "PBEsol": 0.21, "RPBE": 0.0}, "main_hops": [{"hop": 1, "between_forms": ["F", "F"], "atoms_that_move_A": [["Au", 3.17], ["S", 1.18]], "S_at_the_top": {"height_A": 0.9, "neighbours_A": {"Au": [2.4, 2.47, 2.53, 2.77]}, "next_atom_beyond_those_A": 3.16, "Voronoi_volume_A3": 20.3, "Bader_charge_e": -0.34}, "top_over_its_two_ends_eV": {"r²SCAN": [0.19, 0.19]}, "top_over_the_lowest_form_eV": {"r²SCAN": 0.56}}, {"hop": 2, "between_forms": ["one that isn't listed", "one that isn't listed"], "atoms_that_move_A": [["Au", 2.93], ["S", 0.82]], "S_at_the_top": {"height_A": 0.52, "neighbours_A": {"Au": [2.47, 2.51, 2.64, 2.7, 2.81, 2.91]}, "next_atom_beyond_those_A": 3.2, "Voronoi_volume_A3": 18.7, "Bader_charge_e": -0.34}, "top_over_the_lowest_form_eV": {"r²SCAN": 0.56}}, {"hop": 3, "between_forms": ["B", "one that isn't listed"], "atoms_that_move_A": [["Au", 3.33], ["S", 1.48]], "S_at_the_top": {"height_A": 1.44, "neighbours_A": {"Au": [2.38, 2.48, 2.54, 2.69]}, "next_atom_beyond_those_A": 3.18, "Voronoi_volume_A3": 20.7, "Bader_charge_e": -0.34}, "top_over_the_lowest_form_eV": {"r²SCAN": 0.61}}, {"hop": 4, "between_forms": ["one that isn't listed", "E"], "atoms_that_move_A": [["Au", 2.85], ["S", 1.47]], "S_at_the_top": {"height_A": 0.8, "neighbours_A": {"Au": [2.34, 2.44, 2.5]}, "next_atom_beyond_those_A": 2.95, "Voronoi_volume_A3": 19.0, "Bader_charge_e": -0.32}, "top_over_the_lowest_form_eV": {"r²SCAN": 0.62}}, {"hop": 5, "between_forms": ["D", "C"], "atoms_that_move_A": [["Au", 2.81], ["S", 1.09]], "S_at_the_top": {"height_A": 1.21, "neighbours_A": {"Au": [2.45, 2.54, 2.56, 2.57, 2.65]}, "next_atom_beyond_those_A": 3.04, "Voronoi_volume_A3": 18.0, "Bader_charge_e": -0.34}, "top_over_its_two_ends_eV": {"r²SCAN": [0.35, 0.4]}, "top_over_the_lowest_form_eV": {"r²SCAN": 0.64}}, {"hop": 6, "between_forms": ["E", "C"], "atoms_that_move_A": [["Au", 2.78], ["S", 0.89]], "S_at_the_top": {"height_A": 1.43, "neighbours_A": {"Au": [2.37, 2.44, 2.58, 2.75, 2.78]}, "next_atom_beyond_those_A": 3.26, "Voronoi_volume_A3": 18.5, "Bader_charge_e": -0.32}, "top_over_its_two_ends_eV": {"r²SCAN": [0.3, 0.42]}, "top_over_the_lowest_form_eV": {"r²SCAN": 0.65}}], "lowest_route_along_[1-10]": {"hops_in_a_repeat": 4, "repeat_A": {"[1-10]": 2.92, "[33-2]": 0.0}, "highest_hop": 2, "migration_barrier_eV": {"r²SCAN": 0.56, "PBEsol": 0.62, "RPBE": 0.49}}, "lowest_route_along_[33-2]": {"hops_in_a_repeat": 6, "repeat_A": {"[1-10]": 1.46, "[33-2]": 4.84}, "highest_hop": 6, "migration_barrier_eV": {"r²SCAN": 0.65, "PBEsol": 0.77, "RPBE": 0.57}}}, {"defect": "S as an interstitial, or on a site beside an interstitial Au atom", "searched": {"PET-MAD": {"starts": 114, "forms": 32, "paths": 687}, "r²SCAN": {"forms": 5, "paths": 6, "further_tops_looked_at": 37}}, "forms": [{"form": "A", "S": {"height_A": 0.0, "neighbours_A": {"Au": [2.34, 2.41, 2.41, 2.41, 2.41]}, "next_atom_beyond_those_A": 3.43, "Voronoi_volume_A3": 15.8, "from_the_nearest_Au_site_A": 1.72, "Bader_charge_e": -0.3}, "over_the_lowest_form_eV": {"r²SCAN": 0.0}}, {"form": "B", "S": {"height_A": 0.01, "neighbours_A": {"Au": [2.48, 2.48, 2.51, 2.52, 2.52, 2.52, 2.92, 2.94]}, "next_atom_beyond_those_A": 3.55, "Voronoi_volume_A3": 14.5, "from_the_nearest_Au_site_A": 2.04, "Bader_charge_e": -0.38}, "over_the_lowest_form_eV": {"r²SCAN": 0.15}}], "lowest_form_over_the_lowest_state_of_S_here_eV": {"r²SCAN": 0.58, "PBEsol": 0.71, "RPBE": 0.55}, "main_hops": [{"hop": 1, "between_forms": ["A", "A"], "atoms_that_move_A": [["S", 2.92]], "S_at_the_top": {"height_A": 0.02, "neighbours_A": {"Au": [2.41, 2.41, 2.42, 2.53, 2.89, 2.93, 3.08, 3.1]}, "next_atom_beyond_those_A": 3.67, "Voronoi_volume_A3": 16.6, "Bader_charge_e": -0.36}, "top_over_its_two_ends_eV": {"r²SCAN": [0.46, 0.46]}, "top_over_the_lowest_form_eV": {"r²SCAN": 0.46}}, {"hop": 2, "between_forms": ["B", "A"], "atoms_that_move_A": [["S", 3.47], ["Au", 1.03]], "S_at_the_top": {"height_A": 0.69, "neighbours_A": {"Au": [2.33, 2.36, 2.36]}, "next_atom_beyond_those_A": 2.65, "Voronoi_volume_A3": 16.2, "Bader_charge_e": -0.32}, "top_over_its_two_ends_eV": {"r²SCAN": [0.41, 0.56]}, "top_over_the_lowest_form_eV": {"r²SCAN": 0.56}}], "lowest_route_along_[1-10]": {"hops_in_a_repeat": 1, "repeat_A": {"[1-10]": 2.92, "[33-2]": 0.0}, "highest_hop": 1, "migration_barrier_eV": {"r²SCAN": 0.46, "PBEsol": 0.57, "RPBE": 0.4}}, "lowest_route_along_[33-2]": {"hops_in_a_repeat": 2, "repeat_A": {"[1-10]": 1.46, "[33-2]": 4.84}, "highest_hop": 2, "migration_barrier_eV": {"r²SCAN": 0.56, "PBEsol": 0.68, "RPBE": 0.47}}}], "result": {"in the perfect crystal": {"carried_in_r²SCAN_by": "S in place of Au, with one Au vacancy", "activation_energy_eV": {"r²SCAN": 0.58, "PBEsol": 0.9, "RPBE": 0.44}}, "along [1-10]": {"carried_in_r²SCAN_by": "S in place of Au, with one Au vacancy", "activation_energy_eV": {"r²SCAN": 0.6, "PBEsol": 0.84, "RPBE": 0.49}}, "along [33-2]": {"carried_in_r²SCAN_by": "S in place of Au, with one Au vacancy", "activation_energy_eV": {"r²SCAN": 0.69, "PBEsol": 0.99, "RPBE": 0.57}}, "segregation_energy_eV_negative_if_bound": {"r²SCAN": -0.3, "PBEsol": -0.33, "RPBE": -0.31}, "easiest_top_over_the_lowest_state_in_the_perfect_crystal_eV": {"r²SCAN": 0.3, "PBEsol": 0.5, "RPBE": 0.18}, "easiest_direction_less_the_perfect_crystal_eV": {"r²SCAN": 0.02, "PBEsol": -0.07, "RPBE": 0.05}, "agreement": "In PBEsol the activation energy is lower along the boundary. In r²SCAN and RPBE the difference is within 0.05 eV of zero. They span 0.12 eV, or 171% of the largest.", "with_the_segregation_energy_counted": {"about": "That difference plus the segregation energy is the change in the activation energy of the flux of S, while it's dilute and in equilibrium with the perfect crystal. A strongly bound one soon fills its sites, and then gains less.", "easiest_direction_less_the_perfect_crystal_eV": {"r²SCAN": -0.28, "PBEsol": -0.4, "RPBE": -0.26}, "agreement": "The methods agree on the sign. In r²SCAN, PBEsol and RPBE that flux has a lower activation energy along the boundary. They span 0.14 eV, or 35% of the largest."}, "log10_rates": {"about": "The common logarithm of (kT/h) exp(−E/kT), per second, with that activation energy as E. The prefactor is assumed, and entropies and correlation are left out, so it may be off by a few powers of ten.", "at_100_C": {"easiest direction": {"r²SCAN": 4.8, "PBEsol": 1.5, "RPBE": 6.3, "spread": 4.8}, "perfect crystal": {"r²SCAN": 5.1, "PBEsol": 0.7, "RPBE": 6.9, "spread": 6.2}}, "at_400_C": {"easiest direction": {"r²SCAN": 8.7, "PBEsol": 6.9, "RPBE": 9.5, "spread": 2.6}, "perfect crystal": {"r²SCAN": 8.8, "PBEsol": 6.4, "RPBE": 9.9, "spread": 3.5}}}}, "structures": {"of": "S in place of Au, with one Au vacancy, at the boundary, relaxed in r²SCAN", "cell_A": [[7.2911, 4.8364, 0.0], [-7.2911, 4.8364, 0.0], [0.0, 0.0, 27.6438]], "boundary_at_z_A": 13.82, "symbols": "Au Au Au Au Au Au Au Au Au Au Au Au Au Au Au Au Au Au Au Au Au Au Au Au Au Au Au Au Au Au Au Au Au Au Au Au Au Au Au Au Au Au Au Au Au Au Au Au Au Au Au Au Au Au Au Au Au Au Au Au Au Au Au Au Au Au Au Au Au Au Au Au Au Au Au Au Au Au Au Au Au Au Au Au Au Au Au Au Au Au Au Au Au Au Au Au Au Au Au Au Au Au Au Au Au Au Au Au S", "lowest_form_A": [[-2.19, 7.29, 0.0], [-3.65, 5.07, 1.37], [-3.65, 5.07, 26.27], [0.73, 7.29, 0.0], [-0.73, 5.07, 1.37], [-0.73, 5.07, 26.27], [2.19, 2.45, 0.0], [0.73, 0.24, 1.37], [0.73, 0.24, 26.27], [3.65, 7.29, 0.0], [2.19, 5.07, 1.37], [2.19, 5.07, 26.27], [6.56, 7.29, 0.0], [5.1, 5.07, 1.37], [5.1, 5.07, 26.27], [-0.73, 7.69, 2.53], [-2.19, 5.48, 3.85], [-2.19, 8.09, 5.05], [-3.65, 5.88, 6.33], [-0.73, 8.49, 7.56], [-2.21, 6.3, 8.83], [-2.12, 8.94, 10.07], [-3.7, 6.72, 11.34], [-2.21, 7.15, 13.78], [-0.97, 9.54, 14.97], [-3.64, 6.88, 16.35], [-2.16, 9.07, 17.59], [-2.18, 6.43, 18.83], [-0.72, 8.62, 20.09], [-3.65, 5.97, 21.32], [-2.18, 8.16, 22.6], [-2.19, 5.53, 23.8], [-0.73, 7.71, 25.12], [2.19, 7.69, 2.53], [0.73, 5.49, 3.86], [0.73, 8.09, 5.06], [-0.73, 5.88, 6.34], [2.19, 8.49, 7.56], [0.73, 6.29, 8.85], [0.73, 8.89, 10.13], [-0.77, 6.73, 11.3], [0.73, 6.94, 13.73], [2.43, 9.54, 14.97], [-0.71, 6.92, 16.28], [0.73, 9.08, 17.51], [0.73, 6.45, 18.8], [2.18, 8.62, 20.09], [-0.73, 5.98, 21.31], [0.73, 8.16, 22.6], [0.73, 5.53, 23.8], [2.19, 7.71, 25.12], [3.65, 2.86, 2.52], [2.19, 0.64, 3.85], [2.18, 3.26, 5.04], [0.73, 1.04, 6.34], [3.65, 3.66, 7.54], [2.17, 1.43, 8.84], [2.22, 4.05, 9.99], [0.73, 1.79, 11.37], [3.76, 4.54, 12.45], [2.22, 2.51, 13.81], [3.56, 4.66, 15.21], [0.73, 1.98, 16.31], [2.18, 4.22, 17.68], [2.18, 1.57, 18.83], [3.66, 3.78, 20.1], [0.73, 1.14, 21.33], [2.19, 3.33, 22.6], [2.19, 0.69, 23.8], [3.64, 2.87, 25.12], [5.1, 7.69, 2.52], [3.64, 5.48, 3.85], [3.65, 8.09, 5.05], [2.19, 5.88, 6.34], [5.1, 8.5, 7.54], [3.67, 6.3, 8.83], [3.58, 8.94, 10.07], [2.23, 6.73, 11.3], [4.99, 9.37, 12.45], [3.67, 7.15, 13.78], [5.19, 9.49, 15.21], [2.17, 6.92, 16.28], [3.61, 9.07, 17.59], [3.64, 6.43, 18.83], [5.08, 8.61, 20.1], [2.18, 5.98, 21.31], [3.64, 8.16, 22.6], [3.64, 5.53, 23.8], [5.11, 7.71, 25.12], [8.02, 7.69, 2.52], [6.56, 5.48, 3.85], [6.56, 8.09, 5.04], [5.11, 5.88, 6.33], [8.02, 8.5, 7.54], [6.58, 6.27, 8.84], [6.53, 8.89, 9.99], [5.15, 6.72, 11.34], [8.02, 9.31, 12.37], [6.53, 7.35, 13.81], [8.02, 9.44, 15.22], [5.1, 6.88, 16.35], [6.57, 9.05, 17.68], [6.57, 6.41, 18.83], [8.02, 8.61, 20.13], [5.11, 5.97, 21.32], [6.56, 8.16, 22.6], [6.56, 5.53, 23.8], [8.02, 7.71, 25.12], [0.73, 9.35, 13.27]], "top_of_the_easiest_route_A": [[-2.19, 7.29, 0.0], [-3.65, 5.07, 1.37], [-3.65, 5.07, 26.27], [0.73, 7.29, 0.0], [-0.73, 5.07, 1.37], [-0.73, 5.07, 26.27], [2.19, 2.45, 0.0], [0.73, 0.24, 1.37], [0.73, 0.24, 26.27], [3.65, 7.29, 0.0], [2.19, 5.07, 1.37], [2.19, 5.07, 26.27], [6.56, 7.29, 0.0], [5.1, 5.07, 1.37], [5.1, 5.07, 26.27], [-0.72, 7.7, 2.52], [-2.16, 5.52, 3.84], [-2.15, 8.15, 5.04], [-3.59, 5.95, 6.32], [-0.66, 8.58, 7.54], [-2.13, 6.41, 8.82], [-2.08, 9.03, 10.03], [-3.65, 6.88, 11.37], [-2.09, 4.58, 12.46], [-0.85, 9.4, 15.0], [-3.72, 6.74, 16.31], [-2.27, 8.92, 17.59], [-2.26, 6.32, 18.83], [-0.79, 8.53, 20.1], [-3.7, 5.9, 21.32], [-2.22, 8.11, 22.61], [-2.21, 5.49, 23.8], [-0.74, 7.7, 25.12], [2.2, 7.71, 2.52], [0.76, 5.52, 3.84], [0.77, 8.14, 5.04], [-0.68, 5.95, 6.32], [2.26, 8.59, 7.52], [0.82, 6.4, 8.82], [0.8, 9.05, 10.04], [-0.53, 6.85, 11.21], [2.26, 9.4, 12.44], [0.79, 7.2, 13.82], [2.1, 9.4, 15.16], [-0.82, 6.78, 16.32], [0.62, 8.95, 17.59], [0.66, 6.33, 18.85], [2.12, 8.52, 20.11], [-0.78, 5.91, 21.32], [0.69, 8.11, 22.6], [0.7, 5.49, 23.8], [2.17, 7.7, 25.12], [3.66, 2.87, 2.52], [2.21, 0.68, 3.84], [2.23, 3.31, 5.03], [0.79, 1.11, 6.32], [3.7, 3.75, 7.53], [2.26, 1.59, 8.84], [2.32, 4.2, 10.05], [0.75, 1.91, 11.36], [4.51, 4.64, 12.71], [2.09, 2.32, 13.85], [3.44, 4.51, 15.2], [0.63, 1.9, 16.32], [2.09, 4.09, 17.65], [2.1, 1.47, 18.85], [3.59, 3.69, 20.11], [0.67, 1.07, 21.34], [2.15, 3.27, 22.61], [2.16, 0.66, 23.8], [3.63, 2.86, 25.12], [5.12, 7.7, 2.52], [3.67, 5.52, 3.84], [3.69, 8.14, 5.03], [2.23, 5.96, 6.32], [5.17, 8.59, 7.54], [3.73, 6.4, 8.79], [3.71, 9.04, 9.99], [2.36, 6.73, 11.36], [3.63, 7.15, 13.84], [5.0, 9.37, 15.22], [2.09, 6.77, 16.36], [3.56, 8.94, 17.65], [3.58, 6.31, 18.83], [5.04, 8.52, 20.12], [2.14, 5.9, 21.33], [3.61, 8.11, 22.6], [3.62, 5.49, 23.81], [5.09, 7.7, 25.12], [8.03, 7.7, 2.52], [6.59, 5.52, 3.84], [6.6, 8.14, 5.04], [5.16, 5.95, 6.32], [8.09, 8.59, 7.52], [6.65, 6.38, 8.79], [6.67, 9.01, 10.0], [5.21, 6.85, 11.25], [8.17, 9.39, 12.45], [6.49, 7.17, 13.8], [7.86, 9.39, 15.18], [5.03, 6.69, 16.33], [6.48, 8.94, 17.65], [6.48, 6.32, 18.83], [7.96, 8.52, 20.12], [5.05, 5.9, 21.32], [6.52, 8.11, 22.61], [6.53, 5.5, 23.81], [8.01, 7.7, 25.12], [-1.8, 7.24, 13.3]]}, "run_times": ["search for forms and paths on the learned potential PET-MAD, 25 runs (107 to 111 atoms): 2 to 1,699 s each on 8 vCPUs (AMD EPYC, Intel Xeon).", "search for forms and paths on the learned potential PET-MAD, 2 runs (109 to 111 atoms): 1,589 to 2,856 s each on 16 vCPUs (AMD EPYC, Intel Xeon).", "force constants on the learned potential PET-MAD, from which DFT's optimiser starts, 16 runs (109 to 111 atoms): 27 to 137 s each on 8 vCPUs (AMD EPYC, Intel Xeon).", "r²SCAN relaxations of forms, paths and saddles in the DFT code, 23 runs (109 to 111 atoms): 11 to 178 s each on one H100.", "r²SCAN single point, with a search for lower electronic states, in the DFT code, 25 runs (107 to 111 atoms): 33 to 39 s each on one H100.", "PBEsol stresses of the perfect crystal, for its lattice, in the DFT code (1 atoms): 5 s on 16 vCPUs (AMD EPYC).", "PBEsol single point, with a search for lower electronic states, in the DFT code, 15 runs (107 to 111 atoms): 17 to 29 s each on one H100.", "RPBE stresses of the perfect crystal, for its lattice, in the DFT code (1 atoms): 8 s on 16 vCPUs (AMD EPYC).", "RPBE single point, with a search for lower electronic states, in the DFT code, 15 runs (107 to 111 atoms): 13 to 25 s each on one H100.", "r²SCAN relaxations of forms, paths and saddles in the DFT code, 13 runs (107 to 109 atoms): 257 to 4,619 s each on 8 vCPUs (AMD EPYC 9755).", "r²SCAN single point, with a search for lower electronic states, in the DFT code (108 atoms): 30 s on one H200.", "PBEsol single point, with a search for lower electronic states, in the DFT code (108 atoms): 18 s on one H200.", "RPBE single point, with a search for lower electronic states, in the DFT code (108 atoms): 16 s on one H200."]}